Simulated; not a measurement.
{"formula": "Mg4PtZn3", "space_group": "P4/mmm", "property": "Bader charges", "method": {"name": "r²SCAN, with Bader's analysis of the density", "program": "our DFT code", "known_error": "In our tests on over 100 crystals, our DFT code's and VASP's mean charges of an element differed by 0.01 e in the median, and by about 0.3 e at most, in perchlorates, where our DFT code's match a calculation with all the electrons."}, "notes": ["Sites are numbered by element in the order of the structure's list, and are given only where an element's atoms differ by 0.05 e or more.", "A Bader charge is not an oxidation state: in a salt it's usually smaller, and in an alloy it also counts how the atoms share the space.", "Our own script averages the atoms' charges, and gives any maximum of the density on a bond between two like atoms of a non-metal or metalloid to those atoms.", "Electrons between the atoms, as in an electride, count as an atom's unless the density has a maximum there.", "The values leave out spin–orbit coupling."], "structure": {"cell": {"a": 3.233, "c": 12.891}, "sites": [["Mg", "2g", 0, 0, 0.1142], ["Mg", "2g", 0, 0, 0.3705], ["Pt", "1c", 0.5, 0.5, 0], ["Zn", "1d", 0.5, 0.5, 0.5], ["Zn", "2h", 0.5, 0.5, 0.2404]], "relaxed_in": "r²SCAN", "starting_structure": "a guess, made by putting other elements into a known structure and scaling its cell"}, "values": {"mean_charges_e": {"Mg": 1.57, "Pt": -2.08, "Zn": -1.4}, "charges_of_unlike_sites_e": {"Mg1": 1.6, "Mg2": 1.54, "Zn1": -1.56, "Zn2": -1.32}, "mean_basin_volumes_Å3": {"Mg": 6.0, "Pt": 29.1, "Zn": 27.2}}, "ground_state": {"method": "r²SCAN", "program": "our DFT code", "energy_above_hull_meV_per_atom": 100, "magnetic_order": "none"}, "run_times": {"this_property": ["Our DFT code, r²SCAN single point with Bader charges (8 atoms, 676 k-points): 19 s on 4 vCPUs (AMD EPYC)."]}}